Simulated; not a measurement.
{"series": "Reactions of CuCl in the gas: oxidative addition", "what_changes": "the other molecule", "about": "These values are gathered from the members' own records, and the series may have further members that aren't given here. A pair of members is compared in the methods that have both. The methods disagree on it if two put it in opposite orders, each by more than any stated margin, and it's otherwise too close to tell if one is within that margin. Signs are counted likewise. A percentage is null where the mean size is within the margin. Agreement between methods doesn't show that they're right.", "quantities": [{"quantity": "the reaction's enthalpy at 298 K, in kJ/mol", "methods_and_checks": ["Single points in def2-TZVPD in PySCF, on ωB97X-D3(BJ) structures (or in a few cases ωB97X-V's) that the learned potential OrbMol-v2 proposed, with harmonic thermal terms. Each is one reaction of free molecules in the gas, which was listed by rule, and the pair may react faster in another way. Against measurements on small molecules, ωB97M-V missed three of our five marks. Its reaction enthalpies are off by 7 kJ/mol on average (8%) in 27 cases with no transition metal, which passed, and by 20 (24%) in 14 with one, which missed. Its 16 rates of abstraction are off threefold on average, which passed. Its 12 other rates are off twentyfold, and their changes between like cases by 106%, which missed. The worst are its only two of transition metals: Ti(NMe2)4 with NH3 is ten million times too slow, for no known reason, and Fe(CO)4 with H2, which changes spin, 20,000 times too fast. Its 20 activation energies are off by 7 kJ/mol (42%), which missed. In that order CCSD(T), which lacks that Ti case, is off by 6%, 16%, elevenfold, eightfold and 21%. Four more cases have no calculated rate. Nearly all the rates are of silanes and germanes, and none is of Mo, W, Ru, Rh or Ir, nor of an exchange between centres, a silylation, an addition to an oxo or a transfer of O."], "members": [{"member": "CuCl + CH4 → CuH(CH3)Cl (CuH(CH3)Cl as a triplet)", "note": "Its own record has doubts.", "ωB97M-V": 270.0, "PW6B95-D3(BJ)": 257.0, "PBE0-D3(BJ)": 241.0, "r²SCAN-D4": 183.0}, {"member": "CuCl + Cl2 → CuCl3", "note": "Its own record has doubts.", "ωB97M-V": -75.0, "PW6B95-D3(BJ)": -100.2, "PBE0-D3(BJ)": -108.9, "r²SCAN-D4": -168.3}, {"member": "CuCl + N2H4 → Cu(NH2)2Cl", "note": "Its own record has doubts.", "ωB97M-V": 1.8, "PW6B95-D3(BJ)": -18.4, "PBE0-D3(BJ)": -27.6, "r²SCAN-D4": -108.2}], "agreement": {"margin": 4.0, "all methods": {"on_each_member's_sign": {"agree": 2, "disagree": 0, "too_close_to_tell": 1}, "on_each_pair's_order": {"agree": 3, "disagree": 0}}, "PW6B95-D3(BJ) against ωB97M-V": {"on_each_member's_sign": {"agree": 2, "disagree": 0, "too_close_to_tell": 1}, "on_each_pair's_order": {"agree": 3, "disagree": 0}, "mean_difference": -19.5, "mean_absolute_difference_as_percent_of_the_mean_size": 16.8, "mean_absolute_difference_in_changes_between_members_as_percent_of_their_mean_size": 3.5}, "PBE0-D3(BJ) against ωB97M-V": {"on_each_member's_sign": {"agree": 2, "disagree": 0, "too_close_to_tell": 1}, "on_each_pair's_order": {"agree": 3, "disagree": 0}, "mean_difference": -30.8, "mean_absolute_difference_as_percent_of_the_mean_size": 26.6, "mean_absolute_difference_in_changes_between_members_as_percent_of_their_mean_size": 1.4}, "r²SCAN-D4 against ωB97M-V": {"on_each_member's_sign": {"agree": 2, "disagree": 0, "too_close_to_tell": 1}, "on_each_pair's_order": {"agree": 3, "disagree": 0}, "mean_difference": -96.8, "mean_absolute_difference_as_percent_of_the_mean_size": 83.7, "mean_absolute_difference_in_changes_between_members_as_percent_of_their_mean_size": 6.7}}}]}